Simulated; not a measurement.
{"formula": "Ba2ScGaO5", "space_group": "Imma", "property": "lattice thermal conductivity", "of": {"temperature_K": 300}, "method": {"name": "the phonons' Boltzmann equation with three-phonon, four-phonon and isotope scattering, and wave-like tunnelling between branches, on forces from r²SCAN", "program": "The DFT code, phono3py 4.13 and FourPhonon 1.3, with our own scripts for the force constants", "known_error": "In our test of r²SCAN near 300 K on 44 crystals that are bonded in three dimensions, it lay typically 13% above single crystals' measured values and 50% above polycrystals', and one in ten was off by a factor of 2."}, "notes": ["The crystal is taken as perfectly ordered, and any mixing of its elements on one kind of site, as in a solid solution, would usually lower the conductivity, and greatly if their masses differ widely.", "The conductivity is a mean over directions, for the perfect lattice as it is at 0 K, whether or not that survives to this temperature.", "The force constants were fitted to the forces in 78 randomly displaced supercells, with Born charges found by perturbation theory with r²SCAN.", "The strongest bonds set the cubic forces' share, which says little of a loosely held atom.", "The carriers' medians are weighted by the heat that each mode carries, and that of the free path needn't be the product of the other two. These medians follow whichever modes still carry the heat, so more scattering can raise them.", "Branches are counted from the lowest at each wavevector.", "The phonons' mesh has 378 wavevectors, and a listed mode's share of the heat is that of all its equivalent wavevectors together. The modes nearest Γ also stand for the longer waves that the mesh misses, so their shares, and those of the lowest frequencies, depend on the mesh.", "Tunnelling between branches is in the conductivity, and is left out of the shares of the heat and of the medians.", "An element's sites are numbered in the order in which the structure lists them.", "Wavevectors q are in the reciprocal axes of the conventional cell. After ≡ comes the shortest equivalent one.", "The remaining notes are on the crystal's structure and ground state.", "The gap in r²SCAN is typically 20 to 30% too narrow, by our tests."], "structure": {"cell": {"a": 5.903, "b": 15.39, "c": 6.053}, "sites": [["Ba", "8h", 0, 0.1185, 0.5038], ["Sc", "4a", 0, 0, 0], ["Ga", "4e", 0, 0.25, 0.0629], ["O", "4c", 0.25, 0.25, 0.25], ["O", "8g", 0.25, 0.0099, 0.25], ["O", "8h", 0, 0.1426, 0.9369]], "relaxed_in": "r²SCAN", "starting_structure": "a guess, made by putting other elements into another crystal's structure, and relaxing or resizing it with learned potentials"}, "values": {"conductivity_W_per_m_K": 3.2, "conductivity_by_axis_W_per_m_K": {"a": 3.9, "b": 2.4, "c": 3.2}, "isotopically_pure_conductivity_W_per_m_K": 3.2, "conductivity_in_100_nm_grains_W_per_m_K": 2.4, "conductivity_by_axis_within_one_100_nm_grain_W_per_m_K": {"a": 3.2, "b": 1.9, "c": 2.3}, "frequency_below_which_heat_is_carried_in_100_nm_grains_cm-1": {"50%": 71, "90%": 342}, "percent_of_heat_by_the_lowest_three_branches_in_100_nm_grains": 54, "lattice_thermal_diffusivity_mm2_per_s": 1.4, "isochoric_heat_capacity_MJ_per_m3_K": 2.25, "heat_carriers": {"median_free_path_nm": 25, "median_speed_km_per_s": 2.8, "median_lifetime_ps": 7.4, "percent_of_heat_capacity_that_carries_half_the_heat": 0.66}, "frequency_below_which_heat_is_carried_cm-1": {"50%": 58, "90%": 303}, "percent_of_heat_by_frequency_cm-1": {"0 to 50": 43, "50 to 100": 30, "100 to 150": 6, "150 to 200": 4, "200 to 250": 3, "250 to 300": 4, "300 to 350": 3, "350 to 400": 2, "over 400": 5}, "percent_of_heat_by_branch": {"1": 21, "2": 22, "3": 23, "4": 3, "5": 1, "6": 1, "7 to 54": 29}, "modes_that_carry_the_most_heat": [{"branch": 3, "at": "q = (0, 0, 1/7)", "equivalent_wavevectors": 2, "frequency_cm-1": 47, "speed_km_per_s": 5.5, "lifetime_ps": 33, "percent_of_heat": 6.3}, {"branch": 3, "at": "q = (1/9, 0, 1/7)", "equivalent_wavevectors": 4, "frequency_cm-1": 58, "speed_km_per_s": 5.3, "lifetime_ps": 15, "percent_of_heat": 4.0}, {"branch": 2, "at": "q = (1/9, 0, 1/7)", "equivalent_wavevectors": 4, "frequency_cm-1": 35, "speed_km_per_s": 3.2, "lifetime_ps": 25, "percent_of_heat": 2.5}, {"branch": 3, "at": "q = (0, 1/3, 0)", "equivalent_wavevectors": 2, "frequency_cm-1": 40, "speed_km_per_s": 5.4, "lifetime_ps": 16, "percent_of_heat": 2.5}, {"branch": 1, "at": "q = (1/9, 0, 0)", "equivalent_wavevectors": 2, "frequency_cm-1": 20, "speed_km_per_s": 3.1, "lifetime_ps": 52, "percent_of_heat": 2.3}, {"branch": 3, "at": "q = (0, 1/3, 1/7)", "equivalent_wavevectors": 4, "frequency_cm-1": 61, "speed_km_per_s": 4.9, "lifetime_ps": 9.6, "percent_of_heat": 2.3}, {"branch": 2, "at": "q = (1/9, 1/3, 1/7)", "equivalent_wavevectors": 8, "frequency_cm-1": 42, "speed_km_per_s": 3.1, "lifetime_ps": 14, "percent_of_heat": 2.2}, {"branch": 3, "at": "q = (1/9, 0, 0)", "equivalent_wavevectors": 2, "frequency_cm-1": 38, "speed_km_per_s": 5.8, "lifetime_ps": 15, "percent_of_heat": 2.2}], "heat_capacity_weighted_anharmonic_linewidth_percent_of_frequency": 3.3, "cubic_forces_at_classical_thermal_displacements_percent_of_harmonic": 17, "four_phonon_percent_of_heat_carrying_phonons_scattering": 12, "tunnelling_percent_of_conductivity": 15}, "ground_state": {"method": "r²SCAN", "program": "dft", "energy_above_hull_meV_per_atom": 11, "magnetic_order": "none"}, "notes_on_the_results": {"notes": ["The conductivity would be 13% higher without four-phonon scattering, and unchanged in the relaxation-time approximation.", "Our own correction for the longest sound waves, which phono3py's mesh samples poorly, gives 14% of the conductivity.", "The grains' walls are taken to scatter every phonon. The conductivity in grains includes 0.47 W/(m K) of tunnelling, which was calculated again with the walls' scattering added to the modes' widths. The values by axis within one grain include tunnelling.", "Tunnelling isn't calculated again for the mean values without four-phonon scattering and with one isotope of each element, but is held at 0.47 W/(m K).", "By the fitted force constants, the lowest optical mode at Γ is 77 cm⁻¹, with 97% of its kinetic energy on O (81% on O1 and 15% on O3); and the lowest mode of the waves that double the cell, at the zone-boundary point q = (0, 0, 1) ≡ (0, 1, 0), is 51 cm⁻¹, moving the atoms mostly along c, with 73% of its kinetic energy on Ba, 16% on O and 11% on Sc. A mode can be low because its atoms are heavy, so these shares needn't show which atom is held most loosely.", "A separate calculation of its harmonic spectrum, by frozen waves, found no imaginary mode at its own wavevectors.", "The remaining notes are on the crystal's structure and ground state.", "The crystal lies 11 meV per atom above another structure of this formula, one from our own calculations in space group Cmcm."]}, "run_times": {"this_property": ["Drawing of randomly displaced supercells: 2 s on 4 vCPUs (AMD EPYC).", "r²SCAN single point, 56 runs: from 6 s (90 atoms, 2 k-points) to 24 s (90 atoms, 6 k-points) on 16 vCPUs, summing to 13 min.", "r²SCAN single point, 26 runs: from 18 s (54 atoms, 4 k-points) to 38 s (72 atoms, 3 k-points) on 4 vCPUs (AMD EPYC), summing to 10 min.", "r²SCAN DFPT permittivity and Born charges with their ground state (18 atoms, 32 k-points, further k-points of its own for the field's response): 17 s on 16 vCPUs (AMD EPYC).", "phono3py and FourPhonon, phonon Boltzmann transport with three-phonon scattering and randomly sampled four-phonon processes, after a fit of force constants to given forces (18 atoms, 378 three-phonon q-points): 3.3 min on 16 vCPUs (AMD EPYC).", "Together these used 5.2 vCPU-hours."]}}